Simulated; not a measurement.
{"formula": "NaRaY(BO3)2", "space_group": "R-3", "property": "band gap", "method": {"name": "HSE06, without phonons or spin–orbit coupling, but for the values that name the coupling", "program": "dft", "known_error": "In our tests on crystals other than halides to which it gave 4 to 6 eV, HSE06 missed 14 measured band gaps by 0.4 eV on average, nearly always too narrow, and 28 edges of absorption by as much, either way."}, "notes": ["The change that spin–orbit coupling makes to the gap is from HSE06 made self-consistent with it.", "The remaining notes are on the crystal's structure and ground state.", "Nearly all the compounds of Ra from which the hull is built are copies of like elements' compounds, so a missing competing phase is likelier than usual."], "values": {"band_gap_eV": 5.24, "gap_type": "direct", "valence_top_at": "Γ", "conduction_bottom_at": "Γ", "least_direct_gap_eV": 5.24, "band_gap_with_spin_orbit_eV": 5.24, "least_direct_gap_with_spin_orbit_eV": 5.24}, "structure": {"cell": {"a": 5.388, "c": 36.973}, "sites": [["Na", "6c", 0, 0, 0.1242], ["Ra", "6c", 0, 0, 0.3984], ["Y", "3a", 0, 0, 0], ["Y", "3b", 0, 0, 0.5], ["B", "6c", 0, 0, 0.2045], ["B", "6c", 0, 0, 0.2959], ["O", "18f", 0.039, 0.5193, 0.3712], ["O", "18f", 0.0449, 0.4612, 0.8707]], "relaxed_in": "r²SCAN", "starting_structure": "a guess, made by putting other elements into another crystal's structure, with its cell estimated from like compounds, by learned potentials and a fit to DFT's volumes"}, "ground_state": {"method": "r²SCAN", "program": "dft", "energy_above_hull_meV_per_atom": 6, "band_gap_eV": 4.2, "band_gap_with_spin_orbit_eV": 4.21, "magnetic_order": "none"}, "run_times": {"this_property": ["HSE06 single point with band energies (22 atoms, 25 k-points, bands at 3 k-points): 25 s on 32 vCPUs (Intel Xeon).", "HSE06 single point (22 atoms, 16 k-points): 7 s on 16 vCPUs (AMD EPYC).", "HSE06+SOC single point (22 atoms, 16 k-points): 3.3 min on 32 vCPUs (Intel Xeon).", "Together these used 2.0 vCPU-hours."]}}